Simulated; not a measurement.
{"formula": "LaPd6P4", "space_group": "P-6m2", "property": "orbital make-up of the electronic states", "method": {"name": "r²SCAN, with Löwdin's projections of the states", "program": "our DFT code", "known_error": "In our tests on 61 crystals, our DFT code and VASP agreed within 0.05 eV on a centre and 1 point on a share nine times in ten, but another choice of orbitals often changes a share by 10 to 60% of itself, and typically moves a centre by 0.1 eV, or by 0.3 for an early metal's d and 0.7 for a metal's p."}, "notes": ["Our DFT code projects the states on free atoms' orbitals, made orthogonal by Löwdin's method, and our own script averages over energy, so counts and shares are approximate.", "A shell's centre is the mean energy of the middle 80% of its filled states, over all its element's atoms, and its marks are the means around their 10% and 90% points. Its count includes its share of the bonds, so a formally empty shell has one too.", "Energies are from the Fermi level, and states are counted down to −12 eV, or −17 for La 5d and P 3p. A shell may have gaps between its marks, so its centre is a mean and needn't be a level. Weight in a distant band can pull a mark far out, and the centre too.", "Densities of states are of both spins, and are converged to about 5%, except beside narrow peaks and in dips. Those at the Fermi level are averaged over about 0.1 eV, so beside a steep edge they take in its tail.", "The rest of the states lies in shells that aren't named, such as most elements' outer s, or in no orbital, as between the atoms. Most metals' empty p shells aren't projected on, so their neighbours' counts and shares take in part of that weight.", "The d shell of La is wide enough to take in part of the neighbours' states, so its weight in the filled states and at the Fermi level can be too high.", "The f shell of La is empty in the free atom, so its count is mixed in from other states, and its weight in the filled states and at the Fermi level depends much on the projection."], "values": {"filled_shells": {"La 5d": {"electrons_per_atom": 2.3, "centre_eV": -3.5, "lower_mark_eV": null, "upper_mark_eV": -0.5}, "La 4f": {"electrons_per_atom": 0.2, "centre_eV": -2.67, "lower_mark_eV": -6.0, "upper_mark_eV": -0.3}, "Pd 4d": {"electrons_per_atom": 9.2, "centre_eV": -3.75, "lower_mark_eV": -6.0, "upper_mark_eV": -1.7}, "P 3p": {"electrons_per_atom": 3.5, "centre_eV": -4.56, "lower_mark_eV": -6.8, "upper_mark_eV": -0.8}}, "states_at_the_fermi_level_per_eV_per_atom": 0.41, "mean_states_per_eV_per_atom_in_ranges_from_the_fermi_level": {"−1.5 to 0 eV": 0.49, "−0.3 to 0 eV": 0.5, "0 to 0.3 eV": 0.47, "0 to 1.5 eV": 0.47}, "shares_at_the_fermi_level_percent": {"Pd 4d": 40, "P 3p": 38, "La 5d": 7, "La 4f": 2, "the rest": 13}, "states_at_the_fermi_level_per_eV_per_atom_of_its_element": {"La 5d": 0.31, "La 4f": 0.079, "Pd 4d": 0.31, "P 3p": 0.43}}, "structure": {"cell": {"a": 7.129, "c": 3.975}, "sites": [["La", "1a", 0, 0, 0], ["Pd", "3j", 0.5351, 0.4649, 0], ["Pd", "3k", 0.1986, 0.8014, 0.5], ["P", "1c", "1/3", "2/3", 0], ["P", "3k", 0.811, 0.189, 0.5]], "relaxed_in": "r²SCAN", "starting_structure": "a guess, made by putting other elements into a known structure and scaling its cell"}, "ground_state": {"method": "r²SCAN", "program": "our DFT code", "energy_above_hull_meV_per_atom": 125, "magnetic_order": "none"}, "notes_on_the_results": {"notes": ["Part of La 5d lies far down, among the s bands, which pull its lower mark down to −9.5 eV, so that isn't given as a value.", "Within 1.5 eV of the Fermi level the density of states, per eV and atom and averaged over about 0.1 eV, is highest (0.70) at +0.70 eV. It stays above half of that from −0.62 to +1.03 eV. Within 1.5 eV of the Fermi level it is lowest (0.29) at −0.70 eV."]}, "run_times": {"this_property": ["Our DFT code, r²SCAN single point with density of states (11 atoms, 324 k-points, 2,057-point k-mesh for the density of states): 22 s on 16 vCPUs (AMD EPYC)."]}}